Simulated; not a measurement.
{"formula": "GdScZn4", "space_group": "P6/mmm", "property": "plasma frequency and Fermi velocity", "method": {"name": "r²SCAN", "program": "The DFT code and BoltzTraP2 26.3.1", "known_error": "In our tests on 28 metals, its plasma frequencies missed the measured ones by 13% in the median and were mostly too high, most of all in the magnets Fe and FeSn, at 1.7 and 2.6 times the measured."}, "notes": ["BoltzTraP2 interpolated the bands from 384 irreducible k-points. The sums over the Fermi surface are at 300 K, without spin–orbit coupling. The plasma frequency is Drude's, unscreened. All electrons are taken to have one mean free path λ, which isn't calculated. Correlations that make electrons heavier are left out.", "These are the figures of the magnetic order that is given, and can change much with that order.", "The remaining notes are on the crystal's structure and ground state.", "r²SCAN can choose the wrong magnetic order in a metal."], "structure": {"cell": {"a": 4.355, "c": 6.874}, "sites": [["Gd", "1a", 0, 0, 0], ["Sc", "1b", 0, 0, 0.5], ["Zn", "4h", "1/3", "2/3", 0.2882]], "relaxed_in": "r²SCAN", "starting_structure": "a guess, made by putting other elements into another crystal's structure, and relaxing or resizing it with learned potentials"}, "values": {"plasma_frequency_eV": 4.4, "rms_fermi_velocity_1e5_m_per_s": 5.1, "resistivity_times_mean_free_path_1e-16_ohm_m2": 13.9, "lowest_plasma_frequency_eV": 3.93, "highest_plasma_frequency_eV": 4.61, "resistivity_times_mean_free_path_along_best_axis_1e-16_ohm_m2": 13.3, "resistivity_times_mean_free_path_along_worst_axis_1e-16_ohm_m2": 15.2, "spin_polarisation_of_current_percent": 12}, "ground_state": {"method": "r²SCAN", "program": "dft", "energy_above_hull_meV_per_atom": 0, "magnetic_order": "ferromagnetic"}, "notes_on_the_results": {"notes": ["The plasma frequency is 4.61 eV in the ab plane and 3.93 along c, with a root mean square of 4.40.", "The resistivity times λ is 13.3 × 10⁻¹⁶ Ω m² in the ab plane and 15.2 along c, with a harmonic mean of 13.9.", "The mean plasma frequency is 3.30 eV for the majority spin and 2.91 eV for the minority spin, which add in squares. In these sums the two spins have 0.29 and 0.25 states per eV and atom, with root-mean-square velocities of 5.20 and 4.98 × 10⁵ m/s. With one relaxation time, the current's spin polarisation is 12%, in favour of the majority spin."]}, "run_times": {"this_property": ["r²SCAN single point with band energies (6 atoms, 1,152 k-points, bands at 64 k-points, spin-polarised): 14 s on 4 vCPUs (AMD EPYC).", "r²SCAN single point with band energies, 4 runs (6 atoms, 1,152 k-points, spin-polarised): from 8 s (bands at 384 k-points) to 18 s (bands at 162 k-points) on 16 vCPUs, summing to 45 s.", "BoltzTraP2, band interpolation and Boltzmann transport, 3 runs (6 atoms, 12 bands): from 9 s (64 irreducible k-points) to 10 s (384 irreducible k-points) on 4 vCPUs (AMD EPYC), summing to 28 s.", "Together these used 15 vCPU-minutes."]}}